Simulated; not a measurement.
{"material": "Cmce Ga(001) on Cmc2₁ Ca₃Ti₂O₇(100)", "family": "metals on semiconductors and insulators", "design": {"substrate": "Ca3Ti2O7", "film": "Ga", "fit": 1}, "method": "One abrupt interface between two stoichiometric slabs in vacuum, at 0 K, with the film strained to the substrate. Indices are on the axes of each space group's standard setting. Each crystal was relaxed beforehand in r²SCAN+rVV10 in VASP. The learned potential PET-MAD ranked its faces and endings, and with D3 chose the arrangement, and but for magnetic metals and some other magnets set the film's thinning and inner displacements and each slab's far face, which DFT holds as they are. r²SCAN+rVV10 in our DFT code (PAW, 480 eV, dipole correction) relaxed up to 6 Å on each side of the interface, and the same atoms of each slab alone, for up to three pairs of endings. The values are those of the pair with the highest work of separation less the cost of its two cuts, which is the potential's less what the bare slabs gain in DFT. Band edges are those of the unstrained bulk crystals in HSE06, plus any spin–orbit shift from r²SCAN in VASP, lined up by the atoms' potentials in each slab's middle, and followed to the interface along any field there.", "check_against_measurements": {"summary": "The barriers were compared with published measurements on 249 pairs, whatever face was measured and with a pair's two barriers related by its measured gap, and were 0.45 eV off for electrons and 0.53 for holes (root mean square), with the largest misses on wide gaps. Their differences between two substrates under one metal beat predicting none, though for electrons only narrowly without the gaps of over 5 eV, but those between two metals on one substrate didn't: they were 0.44 eV off against 0.38, though 70% of those measured at 0.2 eV or more had the right sign. The works were compared with those of 62 pairs, mostly from liquid drops on ceramics or glass and then raised by 28% (the median by which the solid metals' calculated surface energies exceed their liquids' measured surface tensions), and were 0.76 J/m² too high on average, most of all on nitrides, SiC and diamond, and their differences were worse than predicting none (1.04 against 0.54 J/m²). The dipole is unchecked. Where two metals' barriers were calculated to differ by 0.65 eV or more, the measured difference was typically a third of that, so a ranking of metals is the calculation's, and may not hold in real contacts. The 25 electron barriers that were calculated at 0.6 eV or less, with 1.5 eV or more for holes, were 0.5 eV too low on average. About a fifth of the library was added after this comparison: most of its magnets, ordered alloys and semimetals, every crystal of over 24 atoms, and those with Pr, Nd or a noble gas. Eleven electron barriers with those metals, seven of them Cr's, were then 0.77 eV off, or 0.43 without Cr on BN, which was 2.2 eV too low. Three more were stopped unfinished.", "properties": {"electron barrier": {"bar": "missed, with an error in a change of substrate of 0.63 eV, against a bar of 0.40 and 1.31 for predicting no change", "least_change_taken_as_resolved": "0.65 eV"}, "hole barrier": {"bar": "missed, with an error in a change of substrate of 0.80 eV, against a bar of 0.40 and 1.71 for predicting no change", "least_change_taken_as_resolved": "0.8 eV"}}, "failed": {"a barrier's change between two metals on one substrate": "an error of 0.44 eV, against a bar of 0.40 and 0.38 for predicting no change", "work of separation": "an error in a change of 1.04 J/m², against a bar of 0.45 and 0.54 for predicting no change"}}, "known_limit": "Against measurements of liquid metals on crystals with a gap, this method's works of separation did worse than predicting no change. They are those of ideal, clean faces, and can be many times the measured ones, above all on diamond, SiC and nitrides. Our DFT code often warns that a k-mesh, which is shifted off Γ, lacks the crystal's symmetry. For 107 bulk crystals with that warning, the HSE06 gaps were within 0.1 eV of VASP's. Its effect on the slabs is untested.", "warnings": ["Nothing tests how far the two crystals would react in time, or whether this interface could be grown. Other faces, endings or oxygen contents can give very different values."], "caution": "Some of these results are doubtful; see the notes after them.", "substrate": {"formula": "Ca3Ti2O7", "space_group": "Cmc2_1", "lattice_lengths_A": [19.41, 5.4, 5.436], "face": "(100)", "cells_in_the_ending": 1, "outer_planes_before_relaxing": "Ca₂O₂, Ti₂O₂ at 1.8 Å, O₂ at 2.2 Å", "on_the_relaxed_bare_face": "each element's outermost atom lies at a depth of 0.0 Å for O, 0.2 Å for Ca and 1.9 Å for Ti", "hse06_gap_eV": 4.03, "r2scan_rvv10_gap_without_spin_orbit_coupling_eV": 2.87, "spin_orbit_coupling_included": false, "bare_ionisation_energy_eV": 5.39, "bare_electron_affinity_eV": 1.36}, "film": {"formula": "Ga", "space_group": "Cmce", "lattice_lengths_A": [4.465, 7.564, 4.483], "face": "(001)", "cells_in_the_ending": 1, "outer_planes_before_relaxing": "Ga, Ga at 0.8 Å, Ga at 2.2 Å, Ga at 3.0 Å", "note": "The lattice lengths are the unstrained crystal's, and the bare levels the strained film's.", "bare_work_function_eV": 4.27}, "fit": "5 cells of Ga(001) on 3 of Ca₃Ti₂O₇(100), with [010] along [011], in 88.1 Å² and 204 atoms; the film is strained by +3.0% and +1.2% in the plane and −1.5% along its normal", "values": {"electron_barrier_eV": 0.43, "hole_barrier_eV": 3.61, "work_of_separation_J_per_m2": 0.9, "shortest_distance_across_A": 1.98, "interface_dipole_eV": 2.49}, "standard_errors": {"electron_barrier_eV": 0.2, "hole_barrier_eV": 0.2, "interface_dipole_eV": 0.2}, "definitions": {"electron_barrier_eV": "The substrate's conduction edge less the Fermi level.", "hole_barrier_eV": "The Fermi level less the substrate's valence edge.", "work_of_separation_J_per_m2": "The energy to part the interface into two relaxed slabs, with the film still strained.", "shortest_distance_across_A": "The shortest distance between an atom of the substrate and one of the film.", "interface_dipole_eV": "How far joining raises the film's levels against the substrate's, from where a common vacuum level puts them.", "standard_errors": "Rough allowances for tied endings, a field in a slab, charge in r²SCAN's bands or a semimetal's gap on the k-mesh. They aren't statistical, and leave out the method's own error."}, "search": ["the learned potential PET-MAD, with D3's dispersion, relaxed 32 placings, and has a work of separation of 0.96 J/m² for this one", "Ca₃Ti₂O₇ ends, before relaxing and in one cell of its face, in Ca₂O₂, Ti₂O₂ at 1.8 Å, O₂ at 2.2 Å", "Ga ends, before relaxing and in one cell of its face, in Ga, Ga at 0.8 Å, Ga at 2.2 Å, Ga at 3.0 Å"], "other_endings": [], "bonding": "shortest distance across 1.98 Å (Ga–O, the film's atom first); contacts within 1.17 times their covalent radii and 0.7 Å of both atoms' shortest: Ga–O 4.5 per nm² at 1.98–1.99 Å, Ga–Ca 9.1 per nm² at 3.03–3.43 Å", "structure": {"cell_A": [[5.4, 5.436, 0.0], [-10.799, 5.436, 0.0], [0.0, 0.0, 44.8]], "symbols": "O O Ca Ca O O Ti Ti O O Ca Ca O O O O Ti Ti O O Ca Ca O O O O Ca Ca O O Ti Ti O O Ca Ca O O O O Ti Ti O O Ca Ca O O O O Ca Ca O O Ti Ti O O Ca Ca O O O O Ti Ti O O Ca Ca O O O O Ca Ca O O Ti Ti O O Ca Ca O O O O Ti Ti O O Ca Ca O O O O Ca Ca O O Ti Ti O O Ca Ca O O O O Ti Ti O O Ca Ca O O O O Ca Ca O O Ti Ti O O Ca Ca O O O O Ti Ti O O Ca Ca O O Ga Ga Ga Ga Ga Ga Ga Ga Ga Ga Ga Ga Ga Ga Ga Ga Ga Ga Ga Ga Ga Ga Ga Ga Ga Ga Ga Ga Ga Ga Ga Ga Ga Ga Ga Ga Ga Ga Ga Ga Ga Ga Ga Ga Ga Ga Ga Ga Ga Ga Ga Ga Ga Ga Ga Ga Ga Ga Ga Ga", "substrate_atoms": 144, "positions_from_the_learned_potential_A": [[-3.7, 8.22, 6.99], [-1.69, 5.5, 6.99], [-3.94, 5.89, 7.2], [-1.45, 8.62, 7.2], [-5.15, 9.96, 8.62], [-0.25, 7.24, 8.62], [-4.05, 8.41, 8.85], [-1.35, 5.7, 8.85], [-2.94, 6.73, 9.15], [-7.85, 4.01, 9.15], [-1.36, 8.17, 10.81], [-4.04, 5.44, 10.81], [-0.97, 5.73, 10.8], [-4.43, 8.44, 10.8], [-7.89, 4.06, 12.42], [-2.91, 6.78, 12.42], [-1.35, 5.66, 12.71], [-4.05, 8.38, 12.71], [-0.21, 7.2, 12.95], [-5.19, 9.92, 12.95], [-1.39, 8.56, 14.43], [-4.01, 5.84, 14.43], [-1.69, 5.54, 14.62], [-3.71, 8.26, 14.62], [-1.01, 8.26, 16.65], [-4.39, 5.54, 16.65], [-1.31, 5.84, 16.85], [-4.09, 8.56, 16.85], [-7.89, 4.49, 18.32], [-2.91, 7.2, 18.32], [-1.35, 8.38, 18.56], [-4.05, 5.66, 18.56], [-0.21, 6.78, 18.85], [-5.19, 9.5, 18.85], [-4.02, 8.2, 20.46], [-1.34, 5.47, 20.46], [-3.66, 5.73, 20.52], [-1.71, 8.44, 20.48], [-5.21, 9.45, 22.08], [-0.21, 6.73, 22.09], [-4.05, 5.68, 22.38], [-1.33, 8.42, 22.44], [-2.93, 7.2, 22.67], [-7.86, 4.5, 22.65], [-4.09, 8.59, 24.14], [-1.33, 5.92, 24.1], [-4.42, 5.56, 24.34], [-0.96, 8.21, 24.23], [1.7, 2.78, 6.99], [-7.09, 5.5, 6.99], [-9.34, 5.89, 7.2], [-6.85, 8.62, 7.2], [0.25, 4.52, 8.62], [-5.65, 7.24, 8.62], [1.35, 2.98, 8.85], [-6.75, 5.7, 8.85], [-8.34, 6.73, 9.15], [2.95, 4.01, 9.15], [-6.76, 8.17, 10.81], [-9.44, 5.44, 10.81], [-6.37, 5.73, 10.8], [0.97, 3.01, 10.8], [2.91, 4.06, 12.42], [-8.31, 6.78, 12.42], [-6.75, 5.66, 12.71], [1.35, 2.95, 12.71], [-5.61, 7.2, 12.95], [0.21, 4.49, 12.95], [-6.79, 8.56, 14.43], [-9.41, 5.84, 14.43], [-7.09, 5.54, 14.62], [1.69, 2.82, 14.62], [-6.41, 8.26, 16.65], [-9.79, 5.54, 16.65], [-6.71, 5.84, 16.85], [1.31, 3.12, 16.85], [2.91, 4.49, 18.32], [-8.31, 7.2, 18.32], [-6.75, 8.38, 18.56], [-9.45, 5.66, 18.56], [-5.61, 6.78, 18.85], [0.21, 4.06, 18.85], [1.29, 2.7, 20.48], [-6.75, 5.44, 20.46], [-9.07, 5.73, 20.47], [-7.17, 8.44, 20.51], [0.22, 4.03, 22.19], [-5.65, 6.74, 22.18], [-9.46, 5.67, 22.44], [-6.76, 8.38, 22.35], [-8.33, 7.21, 22.7], [2.89, 4.47, 22.69], [1.35, 3.16, 24.17], [-6.76, 5.87, 24.19], [-9.84, 5.45, 24.2], [-6.42, 8.32, 24.37], [-3.7, 2.78, 6.99], [3.7, 5.5, 6.99], [1.46, 5.89, 7.2], [-1.45, 3.18, 7.2], [-5.15, 4.52, 8.62], [-0.25, 1.8, 8.62], [-4.05, 2.98, 8.85], [4.05, 5.7, 8.85], [2.46, 6.73, 9.15], [-2.45, 4.01, 9.15], [-1.36, 2.73, 10.81], [1.36, 5.44, 10.81], [4.43, 5.73, 10.8], [-4.43, 3.01, 10.8], [-2.49, 4.06, 12.42], [2.49, 6.78, 12.42], [4.05, 5.66, 12.71], [-4.05, 2.95, 12.71], [-0.21, 1.77, 12.95], [-5.19, 4.49, 12.95], [-1.39, 3.12, 14.43], [1.39, 5.84, 14.43], [3.71, 5.54, 14.62], [-3.71, 2.82, 14.62], [-1.01, 2.82, 16.65], [1.01, 5.54, 16.65], [4.09, 5.84, 16.85], [-4.09, 3.12, 16.85], [-2.49, 4.49, 18.32], [-2.91, 1.77, 18.32], [-1.35, 2.95, 18.56], [1.35, 5.66, 18.56], [-0.21, 1.34, 18.85], [-5.19, 4.06, 18.85], [-4.1, 2.73, 20.47], [4.1, 5.43, 20.45], [1.75, 5.73, 20.52], [-1.75, 3.04, 20.53], [-5.14, 4.04, 22.13], [-0.25, 1.33, 22.09], [1.35, 5.69, 22.38], [-1.36, 2.94, 22.4], [-2.93, 1.76, 22.74], [-2.49, 4.46, 22.75], [-4.11, 3.16, 24.19], [4.13, 5.79, 24.09], [0.94, 5.56, 24.39], [-0.91, 2.68, 24.4], [-0.57, 7.62, 37.75], [-2.46, 5.93, 37.81], [-5.34, 3.96, 35.81], [-3.57, 5.64, 35.29], [-0.9, 8.18, 33.68], [-2.62, 6.53, 32.98], [-5.32, 3.81, 31.53], [-3.58, 5.41, 30.85], [-0.84, 8.25, 29.33], [-2.54, 6.55, 28.77], [-5.53, 3.99, 27.17], [-3.98, 5.72, 26.23], [-1.65, 3.27, 37.75], [1.86, 7.02, 37.81], [-1.02, 5.05, 35.81], [0.75, 6.73, 35.29], [-1.98, 3.83, 33.68], [-3.7, 2.18, 32.98], [-1.0, 4.89, 31.53], [0.73, 6.55, 30.72], [-1.97, 3.8, 29.25], [-3.76, 2.21, 28.32], [-1.51, 5.0, 26.99], [0.87, 5.71, 26.34], [2.67, 4.36, 37.75], [0.78, 2.67, 37.81], [3.3, 6.13, 35.81], [-0.33, 2.38, 35.29], [2.34, 4.92, 33.68], [0.62, 3.27, 32.98], [3.32, 5.98, 31.53], [-0.37, 2.22, 30.7], [2.29, 4.95, 29.26], [0.66, 3.21, 28.32], [3.33, 5.68, 27.01], [-1.14, 2.55, 26.34], [-9.2, 5.45, 37.75], [-5.7, 9.19, 37.81], [-8.58, 7.22, 35.81], [-6.81, 8.9, 35.29], [-9.54, 6.0, 33.68], [-5.86, 9.79, 32.98], [-8.56, 7.07, 31.53], [-6.89, 8.76, 30.8], [-9.47, 6.07, 29.24], [-5.83, 9.83, 28.66], [-8.56, 6.96, 26.97], [-6.72, 8.56, 26.28], [-4.89, 6.54, 37.75], [-6.78, 4.84, 37.81], [-4.26, 8.31, 35.81], [-7.89, 4.55, 35.29], [-5.22, 7.09, 33.68], [-6.94, 5.44, 32.98], [-4.24, 8.16, 31.53], [-7.96, 4.37, 30.88], [-5.1, 7.18, 29.38], [-6.86, 5.56, 28.93], [-4.29, 8.06, 27.17], [-8.05, 4.47, 26.87]], "relaxed_positions_A": [[-3.7, 8.22, 6.99], [-1.69, 5.5, 6.99], [-3.94, 5.89, 7.2], [-1.45, 8.62, 7.2], [-5.15, 9.96, 8.62], [-0.25, 7.24, 8.62], [-4.05, 8.41, 8.85], [-1.35, 5.7, 8.85], [-2.94, 6.73, 9.15], [-7.85, 4.01, 9.15], [-1.36, 8.17, 10.81], [-4.04, 5.44, 10.81], [-0.97, 5.73, 10.8], [-4.43, 8.44, 10.8], [-7.89, 4.06, 12.42], [-2.91, 6.78, 12.42], [-1.35, 5.66, 12.71], [-4.05, 8.38, 12.71], [-0.21, 7.2, 12.95], [-5.19, 9.92, 12.95], [-1.39, 8.56, 14.43], [-4.01, 5.84, 14.43], [-1.69, 5.54, 14.62], [-3.71, 8.26, 14.62], [-1.01, 8.26, 16.65], [-4.39, 5.54, 16.65], [-1.31, 5.84, 16.85], [-4.09, 8.56, 16.85], [-7.89, 4.49, 18.32], [-2.91, 7.2, 18.32], [-1.35, 8.38, 18.56], [-4.05, 5.66, 18.56], [-0.21, 6.78, 18.85], [-5.19, 9.5, 18.85], [-4.02, 8.18, 20.47], [-1.33, 5.45, 20.48], [-3.66, 5.73, 20.5], [-1.71, 8.44, 20.46], [-5.2, 9.44, 22.07], [-0.21, 6.74, 22.07], [-4.04, 5.67, 22.39], [-1.33, 8.42, 22.44], [-2.93, 7.22, 22.64], [-7.83, 4.53, 22.64], [-4.12, 8.56, 24.12], [-1.34, 5.94, 24.12], [-4.37, 5.58, 24.34], [-0.95, 8.2, 24.2], [1.7, 2.78, 6.99], [-7.09, 5.5, 6.99], [-9.34, 5.89, 7.2], [-6.85, 8.62, 7.2], [0.25, 4.52, 8.62], [-5.65, 7.24, 8.62], [1.35, 2.98, 8.85], [-6.75, 5.7, 8.85], [-8.34, 6.73, 9.15], [2.95, 4.01, 9.15], [-6.76, 8.17, 10.81], [-9.44, 5.44, 10.81], [-6.37, 5.73, 10.8], [0.97, 3.01, 10.8], [2.91, 4.06, 12.42], [-8.31, 6.78, 12.42], [-6.75, 5.66, 12.71], [1.35, 2.95, 12.71], [-5.61, 7.2, 12.95], [0.21, 4.49, 12.95], [-6.79, 8.56, 14.43], [-9.41, 5.84, 14.43], [-7.09, 5.54, 14.62], [1.69, 2.82, 14.62], [-6.41, 8.26, 16.65], [-9.79, 5.54, 16.65], [-6.71, 5.84, 16.85], [1.31, 3.12, 16.85], [2.91, 4.49, 18.32], [-8.31, 7.2, 18.32], [-6.75, 8.38, 18.56], [-9.45, 5.66, 18.56], [-5.61, 6.78, 18.85], [0.21, 4.06, 18.85], [1.29, 2.69, 20.5], [-6.75, 5.43, 20.48], [-9.06, 5.72, 20.46], [-7.17, 8.42, 20.5], [0.23, 4.03, 22.19], [-5.65, 6.74, 22.19], [-9.44, 5.67, 22.44], [-6.76, 8.38, 22.36], [-8.35, 7.23, 22.71], [2.89, 4.49, 22.67], [1.38, 3.19, 24.2], [-6.73, 5.88, 24.2], [-9.85, 5.42, 24.18], [-6.44, 8.34, 24.35], [-3.7, 2.78, 6.99], [3.7, 5.5, 6.99], [1.46, 5.89, 7.2], [-1.45, 3.18, 7.2], [-5.15, 4.52, 8.62], [-0.25, 1.8, 8.62], [-4.05, 2.98, 8.85], [4.05, 5.7, 8.85], [2.46, 6.73, 9.15], [-2.45, 4.01, 9.15], [-1.36, 2.73, 10.81], [1.36, 5.44, 10.81], [4.43, 5.73, 10.8], [-4.43, 3.01, 10.8], [-2.49, 4.06, 12.42], [2.49, 6.78, 12.42], [4.05, 5.66, 12.71], [-4.05, 2.95, 12.71], [-0.21, 1.77, 12.95], [-5.19, 4.49, 12.95], [-1.39, 3.12, 14.43], [1.39, 5.84, 14.43], [3.71, 5.54, 14.62], [-3.71, 2.82, 14.62], [-1.01, 2.82, 16.65], [1.01, 5.54, 16.65], [4.09, 5.84, 16.85], [-4.09, 3.12, 16.85], [-2.49, 4.49, 18.32], [-2.91, 1.77, 18.32], [-1.35, 2.95, 18.56], [1.35, 5.66, 18.56], [-0.21, 1.34, 18.85], [-5.19, 4.06, 18.85], [-4.09, 2.72, 20.48], [4.09, 5.42, 20.47], [1.75, 5.73, 20.51], [-1.73, 3.03, 20.52], [-5.13, 4.04, 22.13], [-0.24, 1.32, 22.08], [1.34, 5.69, 22.4], [-1.34, 2.93, 22.43], [-2.93, 1.78, 22.72], [-2.47, 4.48, 22.74], [-4.11, 3.15, 24.19], [4.14, 5.77, 24.08], [0.94, 5.6, 24.37], [-0.89, 2.68, 24.37], [-0.55, 7.63, 37.74], [-2.45, 5.94, 37.8], [-5.33, 3.97, 35.8], [-3.56, 5.65, 35.28], [-0.89, 8.19, 33.67], [-2.61, 6.54, 32.97], [-5.31, 3.82, 31.52], [-3.61, 5.47, 30.8], [-0.89, 8.33, 29.33], [-2.55, 6.61, 28.69], [-5.59, 3.82, 27.04], [-4.0, 5.64, 26.29], [-1.63, 3.28, 37.74], [1.87, 7.03, 37.8], [-1.01, 5.06, 35.8], [0.76, 6.74, 35.28], [-1.97, 3.84, 33.67], [-3.69, 2.19, 32.97], [-0.99, 4.9, 31.52], [0.68, 6.59, 30.68], [-2.04, 3.85, 29.27], [-3.8, 2.25, 28.27], [-1.46, 4.94, 27.02], [0.85, 5.8, 26.35], [2.69, 4.37, 37.74], [0.79, 2.68, 37.8], [3.31, 6.14, 35.8], [-0.32, 2.39, 35.28], [2.35, 4.93, 33.67], [0.63, 3.28, 32.97], [3.33, 5.99, 31.52], [-0.4, 2.25, 30.65], [2.27, 5.0, 29.25], [0.7, 3.22, 28.26], [3.33, 5.67, 27.0], [-1.1, 2.52, 26.33], [-9.19, 5.46, 37.74], [-5.69, 9.2, 37.8], [-8.57, 7.23, 35.8], [-6.8, 8.91, 35.28], [-9.53, 6.01, 33.67], [-5.85, 9.8, 32.97], [-8.55, 7.08, 31.52], [-6.92, 8.8, 30.75], [-9.47, 6.12, 29.25], [-5.78, 9.85, 28.61], [-8.55, 6.89, 26.94], [-6.75, 8.58, 26.29], [-4.87, 6.55, 37.74], [-6.77, 4.85, 37.8], [-4.25, 8.32, 35.8], [-7.88, 4.56, 35.28], [-5.21, 7.1, 33.67], [-6.93, 5.45, 32.97], [-4.23, 8.17, 31.52], [-7.98, 4.42, 30.85], [-5.16, 7.23, 29.38], [-6.83, 5.55, 28.8], [-4.31, 8.02, 27.14], [-8.08, 4.42, 26.76]], "largest_force_eV_per_A": 0.052}, "notes_on_the_results": {"warnings": ["The Fermi level has reached r²SCAN's own conduction band, whose carriers hold it back, so the barriers are less sure. The edges are read just behind the relaxed atoms."]}, "run_times": ["structure search with the learned potential PET-MAD and D3 (204 atoms): 362 s on 16 vCPUs (AMD EPYC).", "r²SCAN+rVV10 potentials and edges of a bulk crystal in our DFT code (24 atoms): 9 s on 16 vCPUs (AMD EPYC).", "HSE06 band edges of a bulk crystal in our DFT code (24 atoms): 19 s on 60 vCPUs (AMD EPYC).", "r²SCAN+rVV10 relaxation of a slab in our DFT code, 3 runs (60 to 204 atoms): 61 to 459 s each on 16 vCPUs (AMD EPYC, Intel Xeon).", "r²SCAN+rVV10 single point of a slab in our DFT code (204 atoms): 480 s on 60 vCPUs (Intel Xeon).", "r²SCAN+rVV10 single point of a slab in our DFT code, 2 runs (60 to 144 atoms): 102 to 535 s each on 16 vCPUs (AMD EPYC, Intel Xeon)."]}